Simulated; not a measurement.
{"property": "ideal tensile strength", "host": "Mo3Al", "host_structure": "Cr3Si-type", "load": "tension along [1 1 0]", "series": ["Ideal strengths of Cr3Si-type Mo3Al", "The ideal strength of Cr3Si-type crystals in tension along [1 1 0]"], "definition": "The crystal is stretched along [1 1 0], which is z, with its atoms and the other five stresses relaxed. The x axis is along [0 0 1]. The ideal strength is the first peak of the true stress against the engineering strain, along a path that keeps the cell's periodicity and the symmetry that the load leaves. It is an upper bound for a crystal with no defects, and real ones usually fail far below it.", "method": "r²SCAN, PBEsol and RPBE each relaxed the crystal and followed its own path, in VASP 6.6.1 (a patched build), in a cell of 8 atoms with 686 k-points and Methfessel–Paxton smearing of 0.2 eV. All values are from plane waves to 600 eV and the PAW datasets Mo_sv_GW and Al. Stresses were corrected for the basis's Pulay stress. An optimiser of ours relaxed whatever the load's symmetry leaves free, until what was left should change the stress by about 1% or 0.02 GPa, though a point, even the peak, can be some 6% high where the crystal is about to give way. The highest point was then nudged, within that symmetry, and relaxed again more tightly. A fall of under 2% or 0.12 GPa isn't counted as a peak. The peak is the highest calculated point, so its strain can be off by half a step, and its stress can be about 2% low. The runs had no spin, and at the highest stress a start from parallel moments found no lower state. r²SCAN's path was tested near its highest stress, and further back if it was unstable there. The test took the phonons by finite displacements (Phonopy), at the 4 wavevectors of a supercell of 32 atoms with 108 k-points, and long waves in every direction from the elastic constants under that stress. It misses instabilities at other wavevectors, and any that has healed by that strain. Wavevectors are in the conventional cell's reciprocal vectors. There is no spin–orbit coupling, zero-point motion or temperature.", "known_errors": "On the cases calculated so far, the main method missed its check against published measurements, most of them taken from abstracts or at second hand: the limit in tension should be at least the strength of the best whiskers, nanowires and sheets, and was 2.4 times that at the median of 31 axes. But it was over 10% below in 5, mostly fcc metals along [1 1 0], whose measurements are themselves doubtful. Over all, the order was right in 84% of the pairs whose measurements differ by over 30%. In a sample of cases, a finer k-mesh with less smearing moved most peaks by under 1%, but several metals' by up to 7%. Where a curve pauses, the mesh can also decide whether that pause counts as the first peak, and so change the value severalfold. Single points in a second code, our DFT code, on the same structures gave most peak stresses within 2%, and all over 1 GPa within 6%. A metal's first slope is less certain than its peak. ", "peak_stress_GPa": {"r2SCAN": 31.7, "PBEsol": 31.5, "RPBE": 28.0}, "agreement": "The methods span 3.7 GPa, or 12% of their mean size.", "strain_at_the_peak_percent": {"r2SCAN": 22.5, "PBEsol": 22.5, "RPBE": 22.5}, "how_the_path_ends": {"r2SCAN, PBEsol and RPBE": "The stress passes through a smooth peak."}, "earlier_instability": "In r²SCAN no tested phonon or long wave is clearly unstable at a strain of 17.5%, where the stress is 96% of its highest.", "peak_stress_over_modulus_under_this_load_r2SCAN": 0.102, "unstrained_crystal": {"space_group": "Pm-3n (223)", "conventional_cell_to_which_the_indices_refer": {"r2SCAN": {"a_ang": 4.946}, "PBEsol": {"a_ang": 4.921}, "RPBE": {"a_ang": 4.991}}, "modulus_under_this_load_from_the_elastic_constants_r2SCAN_GPa": 310, "the_same_from_a_parabola_through_the_path's_first_three_points_r2SCAN_GPa": 309, "structure_r2SCAN": {"cell_ang": [[0.0, 3.497, 3.497], [0.0, -3.497, 3.497], [4.946, 0.0, 0.0]], "atoms_ang": ["Mo 2.473 0.874 0.874", "Mo 2.473 2.623 2.623", "Mo 0.000 0.874 2.623", "Mo 0.000 -0.874 4.371", "Mo 1.236 -1.749 1.749", "Mo 3.709 -1.749 1.749", "Al 0.000 0.000 0.000", "Al 2.473 0.000 3.497"]}}, "path_r2SCAN": {"columns": ["strain_percent", "stress_GPa", "energy_meV_per_atom", "volume_change_percent", "strain_along_x_percent", "strain_along_y_percent", "the_Mo–Al_bond_that_stretches_most_ang"], "rows": ["0.0 | 0.0 | 0.0 | 0.0 | 0.0 | 0.0 | 2.765", "1.0 | 3.02 | 1.4 | 0.4 | -0.2 | -0.4 | 2.786", "2.5 | 7.25 | 8.6 | 1.1 | -0.4 | -0.9 | 2.818", "5.0 | 13.5 | 32.7 | 2.3 | -0.8 | -1.8 | 2.872", "7.5 | 18.8 | 69.7 | 3.5 | -1.2 | -2.6 | 2.926", "10.0 | 23.1 | 117.0 | 4.7 | -1.6 | -3.3 | 2.98", "12.5 | 26.4 | 172.2 | 5.8 | -2.0 | -4.1 | 3.033", "15.0 | 28.8 | 233.2 | 7.0 | -2.3 | -4.8 | 3.083", "17.5 | 30.5 | 298.1 | 8.1 | -2.7 | -5.5 | 3.13", "20.0 | 31.3 | 365.0 | 9.3 | -3.0 | -6.1 | 3.176", "22.5 | 31.7 | 432.6 | 10.4 | -3.3 | -6.8 | 3.227", "25.0 | 31.5 | 499.6 | 11.6 | -3.7 | -7.3 | 3.272", "27.5 | 30.9 | 565.0 | 12.5 | -4.1 | -7.9 | 3.328"]}, "tests_of_stability_r2SCAN": {"columns": ["strain_percent", "lowest_phonon", "stiffness_of_the_softest_long_wave_GPa"], "rows": ["17.5 | 2.21 THz at q = (0, 0.5, 0.5) | 32.2"]}, "path_PBEsol_strain_percent_and_stress_GPa": "0.0 0.0; 1.0 3.04; 2.5 7.29; 5.0 13.6; 7.5 18.9; 10.0 23.2; 12.5 26.5; 15.0 28.9; 17.5 30.5; 20.0 31.3; 22.5 31.5; 25.0 31.1; 27.5 30.4", "path_RPBE_strain_percent_and_stress_GPa": "0.0 0.0; 1.0 2.74; 2.5 6.57; 5.0 12.3; 7.5 17.0; 10.0 20.8; 12.5 23.7; 15.0 25.8; 17.5 27.2; 20.0 27.8; 22.5 28.0; 25.0 27.6; 27.5 27.0", "at_the_highest_stress_r2SCAN": {"space_group": "Cccm (66)", "stresses_xx_yy_zz_yz_xz_xy_GPa_tension_positive": [0.03, 0.0, 31.7, 0.0, 0.0, 0.0], "bonds_in_the_cell_with_their_lengths_unstrained_and_here_ang": ["4 Mo–Al: 2.76 to 3.23", "2 Mo–Mo: 2.47 to 2.85", "8 Mo–Al: 2.76 to 2.95", "2 Mo–Mo: 2.47 to 2.54", "8 Mo–Al: 2.76 to 2.78", "4 Mo–Al: 2.76 to 2.70", "2 Mo–Mo: 2.47 to 2.39"], "structure": {"cell_ang": [[0.0, 3.26, 4.284], [0.0, -3.26, 4.284], [4.781, 0.0, 0.0]], "atoms_ang": ["Mo 2.390 0.822 1.164", "Mo 2.390 2.438 3.120", "Mo 0.000 0.822 3.120", "Mo 0.000 -0.822 5.448", "Mo 1.195 -1.630 2.142", "Mo 3.585 -1.630 2.142", "Al 0.000 0.000 0.000", "Al 2.390 0.000 4.284"]}}, "run_times": ["r²SCAN relaxation of the crystal, in VASP (8 atoms): 338 s on 32 vCPUs (Intel Xeon).", "r²SCAN relaxations along the path, in VASP, 2 runs (8 atoms): 936 to 1,204 s each on 32 vCPUs (AMD EPYC).", "r²SCAN single point at the peak, and a trial of moments, in VASP (8 atoms): 379 s on 32 vCPUs (Intel Xeon).", "r²SCAN phonons and stiffness of the unstrained crystal, in VASP (32 atoms): 2,117 s on 32 vCPUs (Intel Xeon).", "r²SCAN phonons and stiffness of the strained crystal, in VASP (32 atoms): 12,100 s on 32 vCPUs (AMD EPYC).", "PBEsol relaxation of the crystal, in VASP (8 atoms): 53 s on 32 vCPUs (AMD EPYC).", "PBEsol relaxations along the path, in VASP (8 atoms): 665 s on 32 vCPUs (Intel Xeon).", "RPBE relaxation of the crystal, in VASP (8 atoms): 47 s on 32 vCPUs (AMD EPYC).", "RPBE relaxations along the path, in VASP (8 atoms): 749 s on 32 vCPUs (AMD EPYC)."]}